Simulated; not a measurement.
{"material": "P-3m1 Ho₂O₂Se(0001) on P-3m1 Mg₃Sb₂(0001)", "family": "junctions of semiconductors and insulators", "design": {"substrate": "Mg3Sb2", "film": "Ho2O2Se", "fit": 1}, "method": "One abrupt interface between two stoichiometric slabs in vacuum, at 0 K, with the film strained to the substrate. Indices are on the axes of each space group's standard setting. Each crystal was relaxed beforehand in r²SCAN+rVV10 in VASP. The learned potential PET-MAD ranked its faces and endings, and with D3 chose the arrangement, and but for magnetic metals and some other magnets set the film's thinning and inner displacements and each slab's far face, which DFT holds as they are. r²SCAN+rVV10 in our DFT code (PAW, 480 eV, dipole correction) relaxed up to 6 Å on each side of the interface, and the same atoms of each slab alone, for up to three pairs of endings. The values are those of the pair with the highest work of separation less the cost of its two cuts, which is the potential's less what the bare slabs gain in DFT. Band edges are those of the unstrained bulk crystals in HSE06, plus any spin–orbit shift from r²SCAN in VASP, lined up by the atoms' potentials in each slab's middle, and followed to the interface along any field there.", "check_against_measurements": {"summary": "The valence offsets were compared with published measurements on 103 pairs, whatever face was measured, and the conduction offsets on 40, many of them derived from measured gaps. They were 0.91 and 0.93 eV off (root mean square). Half of the valence offsets were within 0.38 eV, but 19 missed by over 1 eV, and the worst by 3.9 eV. Sorted afterwards, those with a face that is said to be made neutral by a partly filled plane, or with a warning of a field, did no better than predicting no change, and those with a gap of over 6 eV were about 1.2 eV off. The work and the dipole are unchecked. About a fifth of the library was added after this comparison: most of its magnets, ordered alloys and semimetals, every crystal of over 24 atoms, and those with Pr, Nd or a noble gas.", "properties": {"valence offset": {"bar": "missed, with a mean error in a change of 0.92 eV, against a bar of 0.35 and 1.76 for predicting no change", "least_change_taken_as_resolved": "0.95 eV"}, "conduction offset": {"bar": "missed, with a mean error in a change of 0.70 eV, against a bar of 0.35 and 1.42 for predicting no change", "least_change_taken_as_resolved": "0.95 eV"}}}, "known_limit": "Where our DFT code holds a lanthanide's 4f shell in the core, it uses pslibrary's PAW files with an added f projector. That projector was set by agreement with VASP, so a repeat in VASP isn't wholly independent.", "warnings": ["The 4f electrons of Ho are held in the core, as for a trivalent atom, by pslibrary's PAW files with an added f projector that was set by agreement with VASP.", "Nothing tests how far the two crystals would react in time, or whether this interface could be grown. Other faces, endings or oxygen contents can give very different values."], "substrate": {"formula": "Mg3Sb2", "space_group": "P-3m1", "lattice_lengths_A": [4.559, 4.559, 7.203], "face": "(0001)", "cells_in_the_ending": 1, "outer_planes_before_relaxing": "Mg, Sb at 1.0 Å, Mg at 2.6 Å", "on_the_relaxed_bare_face": "each element's outermost atom lies at a depth of 0.0 Å for Mg and 0.7 Å for Sb", "hse06_gap_eV": 0.52, "r2scan_rvv10_gap_without_spin_orbit_coupling_eV": 0.54, "spin_orbit_coupling_included": true, "bare_ionisation_energy_eV": 3.56, "bare_electron_affinity_eV": 3.05}, "film": {"formula": "Ho2O2Se", "space_group": "P-3m1", "lattice_lengths_A": [3.79, 3.79, 6.744], "face": "(0001)", "cells_in_the_ending": 1, "outer_planes_before_relaxing": "O, Ho at 0.6 Å, Se at 2.5 Å", "on_the_relaxed_bare_face": "each element's outermost atom lies at a depth of 0.0 Å for O, 0.5 Å for Ho and 2.4 Å for Se", "note": "The lattice lengths are the unstrained crystal's, and the bare levels the strained film's.", "hse06_gap_eV": 2.96, "r2scan_rvv10_gap_without_spin_orbit_coupling_eV": 2.48, "spin_orbit_coupling_included": true, "bare_ionisation_energy_eV": 4.83, "bare_electron_affinity_eV": 1.87}, "fit": "4 cells of Ho₂O₂Se(0001) on 3 of Mg₃Sb₂(0001), with [2-1-10] along [1-100], in 54.0 Å² and 120 atoms; the film is strained by +4.2% and +4.2% in the plane and −3.0% along its normal", "values": {"valence_offset_eV": -1.97, "conduction_offset_eV": 0.48, "work_of_separation_J_per_m2": 1.16, "shortest_distance_across_A": 1.97, "interface_dipole_eV": -0.7, "alignment": "straddling (type I), with the lower conduction edge in Mg₃Sb₂ and the higher valence edge in Mg₃Sb₂"}, "standard_errors": {}, "definitions": {"valence_offset_eV": "The film's valence edge less the substrate's.", "conduction_offset_eV": "The film's conduction edge less the substrate's.", "work_of_separation_J_per_m2": "The energy to part the interface into two relaxed slabs, with the film still strained.", "shortest_distance_across_A": "The shortest distance between an atom of the substrate and one of the film.", "interface_dipole_eV": "How far joining raises the film's levels against the substrate's, from where a common vacuum level puts them."}, "search": ["the learned potential PET-MAD, with D3's dispersion, relaxed 32 placings, and has a work of separation of 1.19 J/m² for this one", "Mg₃Sb₂ ends, before relaxing and in one cell of its face, in Mg, Sb at 1.0 Å, Mg at 2.6 Å", "Ho₂O₂Se ends, before relaxing and in one cell of its face, in O, Ho at 0.6 Å, Se at 2.5 Å", "the potential has no spin, and was given Y in place of Ho"], "other_endings": [], "bonding": "shortest distance across 1.97 Å (O–Mg, the film's atom first); contacts within 1.17 times their covalent radii and 0.7 Å of both atoms' shortest: O–Mg 5.6 per nm² at 1.97–1.99 Å, Ho–Sb 5.6 per nm² at 3.45–3.46 Å", "structure": {"cell_A": [[0.0, 7.897, 0.0], [-6.839, -3.948, 0.0], [0.0, 0.0, 60.48]], "symbols": "Mg Sb Mg Sb Mg Mg Sb Mg Sb Mg Mg Sb Mg Sb Mg Mg Sb Mg Sb Mg Mg Sb Mg Sb Mg Mg Sb Mg Sb Mg Mg Sb Mg Sb Mg Mg Sb Mg Sb Mg Mg Sb Mg Sb Mg Mg Sb Mg Sb Mg Mg Sb Mg Sb Mg Mg Sb Mg Sb Mg O Ho Se Ho O O Ho Se Ho O O Ho Se Ho O O Ho Se Ho O O Ho Se Ho O O Ho Se Ho O O Ho Se Ho O O Ho Se Ho O O Ho Se Ho O O Ho Se Ho O O Ho Se Ho O O Ho Se Ho O", "substrate_atoms": 60, "positions_from_the_learned_potential_A": [[-2.28, 1.32, 6.88], [-4.56, 2.64, 7.6], [-4.55, 0.0, 9.33], [-2.28, 1.32, 10.92], [-4.56, 2.63, 11.93], [-2.28, 1.32, 13.84], [-4.56, 2.63, 14.85], [-4.56, -0.0, 16.49], [-2.28, 1.32, 18.12], [-4.56, 2.63, 19.13], [-2.28, 1.32, 21.05], [-4.56, 2.63, 22.05], [-4.56, -0.0, 23.69], [-2.28, 1.32, 25.33], [-4.56, 2.63, 26.33], [-2.28, 1.32, 28.25], [-4.55, 2.66, 29.27], [-4.61, -0.05, 30.92], [-2.47, 1.01, 32.52], [-4.31, 2.96, 33.29], [-4.56, -2.63, 6.88], [-0.0, 2.64, 7.6], [-6.83, 3.95, 9.33], [-4.56, 5.26, 10.92], [0.0, 2.63, 11.93], [-4.56, -2.63, 13.84], [0.0, 2.63, 14.85], [0.0, 0.0, 16.49], [-4.56, -2.63, 18.12], [0.0, 2.63, 19.13], [-4.56, -2.63, 21.05], [0.0, 2.63, 22.05], [0.0, 0.0, 23.69], [-4.56, -2.63, 25.33], [0.0, 2.63, 26.33], [-4.56, -2.63, 28.25], [-0.01, 2.62, 29.24], [-0.0, 0.02, 31.13], [-4.82, -2.32, 32.69], [-0.54, 2.7, 33.36], [-0.0, 5.27, 6.88], [-2.28, -1.31, 7.6], [-2.27, 3.95, 9.33], [-6.84, 1.32, 10.92], [-2.28, 6.58, 11.93], [-6.84, 1.32, 13.84], [-2.28, 6.58, 14.85], [-2.28, 3.95, 16.49], [-6.84, 1.32, 18.12], [-2.28, 6.58, 19.13], [-6.84, 1.32, 21.05], [-2.28, 6.58, 22.05], [-2.28, 3.95, 23.69], [-6.84, 1.32, 25.33], [-2.28, 6.58, 26.33], [-6.84, 1.32, 28.25], [-2.27, 6.57, 29.24], [-2.22, 3.96, 30.58], [-6.58, 1.33, 32.55], [-2.15, 6.22, 33.37], [-2.36, 0.11, 53.6], [-1.22, 6.03, 53.07], [-3.5, -1.86, 51.12], [-2.36, 0.11, 49.16], [-1.22, 6.04, 48.61], [-2.36, 0.11, 46.95], [-1.21, 6.04, 46.42], [-3.49, -1.86, 44.51], [-2.35, 0.11, 42.6], [-1.22, 6.04, 42.07], [-2.36, 0.11, 40.4], [-1.23, 6.04, 39.88], [-3.52, -1.88, 37.93], [-2.48, 0.23, 35.89], [-1.69, 6.09, 35.32], [-2.36, 4.06, 53.6], [-1.22, 2.09, 53.07], [-3.5, 2.09, 51.12], [-2.36, 4.06, 49.16], [-1.22, 2.09, 48.61], [-2.36, 4.06, 46.95], [-1.21, 2.09, 46.42], [-3.49, 2.09, 44.51], [-2.35, 4.06, 42.6], [-1.22, 2.09, 42.07], [-2.36, 4.06, 40.4], [-1.22, 2.08, 39.87], [-3.47, 2.07, 37.96], [-2.39, 4.06, 36.07], [-0.98, 2.48, 35.31], [-5.78, -1.86, 53.6], [-4.64, 4.06, 53.07], [-0.08, 0.11, 51.12], [-5.78, -1.86, 49.16], [-4.64, 4.06, 48.61], [-5.77, -1.86, 46.95], [-4.63, 4.06, 46.42], [-0.07, 0.11, 44.51], [-5.77, -1.86, 42.6], [-4.64, 4.06, 42.07], [-5.77, -1.86, 40.4], [-4.63, 4.05, 39.87], [-0.07, 0.11, 37.74], [-5.71, -1.7, 36.0], [-4.32, 3.37, 35.23], [-5.78, 2.09, 53.6], [-4.64, 0.11, 53.07], [-0.08, 4.06, 51.12], [-5.78, 2.09, 49.16], [-4.64, 0.11, 48.61], [-5.77, 2.09, 46.95], [-4.63, 0.11, 46.42], [-0.07, 4.06, 44.51], [-5.77, 2.09, 42.6], [-4.64, 0.11, 42.07], [-5.77, 2.09, 40.4], [-4.64, 0.12, 39.88], [-0.1, 4.1, 37.94], [-5.83, 1.95, 35.89], [-4.65, 0.14, 35.61]], "relaxed_positions_A": [[-2.28, 1.32, 6.88], [-4.56, 2.64, 7.6], [-4.55, 0.0, 9.33], [-2.28, 1.32, 10.92], [-4.56, 2.63, 11.93], [-2.28, 1.32, 13.84], [-4.56, 2.63, 14.85], [-4.56, 0.0, 16.49], [-2.28, 1.32, 18.12], [-4.56, 2.63, 19.13], [-2.28, 1.32, 21.05], [-4.56, 2.63, 22.05], [-4.56, 0.0, 23.69], [-2.28, 1.32, 25.33], [-4.56, 2.63, 26.33], [-2.28, 1.32, 28.25], [-4.56, 2.65, 29.27], [-4.63, -0.04, 31.0], [-2.41, 1.03, 32.56], [-4.28, 2.94, 33.29], [-4.56, -2.63, 6.88], [-0.0, 2.64, 7.6], [-6.83, 3.95, 9.33], [-4.56, 5.26, 10.92], [0.0, 2.63, 11.93], [-4.56, -2.63, 13.84], [0.0, 2.63, 14.85], [0.0, 0.0, 16.49], [-4.56, -2.63, 18.12], [0.0, 2.63, 19.13], [-4.56, -2.63, 21.05], [0.0, 2.63, 22.05], [0.0, 0.0, 23.69], [-4.56, -2.63, 25.33], [0.0, 2.63, 26.33], [-4.56, -2.63, 28.25], [-0.0, 2.62, 29.24], [-0.0, 0.03, 31.12], [-4.86, -2.34, 32.78], [-0.51, 2.76, 33.39], [-0.0, 5.27, 6.88], [-2.28, -1.31, 7.6], [-2.27, 3.95, 9.33], [-6.84, 1.32, 10.92], [-2.28, 6.58, 11.93], [-6.84, 1.32, 13.84], [-2.28, 6.58, 14.85], [-2.28, 3.95, 16.49], [-6.84, 1.32, 18.12], [-2.28, 6.58, 19.13], [-6.84, 1.32, 21.05], [-2.28, 6.58, 22.05], [-2.28, 3.95, 23.69], [-6.84, 1.32, 25.33], [-2.28, 6.58, 26.33], [-6.84, 1.32, 28.25], [-2.28, 6.57, 29.26], [-2.23, 3.93, 30.56], [-6.59, 1.39, 32.65], [-2.21, 6.23, 33.36], [-2.37, 0.14, 53.57], [-1.23, 6.06, 53.05], [-3.5, -1.83, 51.09], [-2.37, 0.14, 49.13], [-1.22, 6.06, 48.59], [-2.36, 0.14, 46.92], [-1.22, 6.06, 46.39], [-3.5, -1.83, 44.48], [-2.36, 0.14, 42.57], [-1.22, 6.06, 42.04], [-2.36, 0.14, 40.37], [-1.23, 6.07, 39.85], [-3.53, -1.85, 37.98], [-2.51, 0.2, 35.92], [-1.89, 6.11, 35.31], [-2.37, 4.09, 53.57], [-1.23, 2.11, 53.05], [-3.5, 2.12, 51.09], [-2.37, 4.09, 49.13], [-1.22, 2.12, 48.59], [-2.36, 4.09, 46.92], [-1.22, 2.12, 46.39], [-3.5, 2.11, 44.48], [-2.36, 4.09, 42.57], [-1.22, 2.12, 42.04], [-2.36, 4.09, 40.37], [-1.23, 2.12, 39.85], [-3.47, 2.1, 38.01], [-2.37, 4.08, 36.1], [-0.92, 2.62, 35.33], [-5.79, -1.83, 53.57], [-4.65, 4.09, 53.05], [-0.09, 0.14, 51.09], [-5.79, -1.83, 49.13], [-4.64, 4.09, 48.59], [-5.78, -1.83, 46.92], [-4.64, 4.09, 46.39], [-0.08, 0.14, 44.48], [-5.78, -1.83, 42.57], [-4.64, 4.09, 42.04], [-5.78, -1.83, 40.37], [-4.64, 4.08, 39.85], [-0.08, 0.13, 37.74], [-5.75, -1.64, 36.05], [-4.18, 3.25, 35.23], [-5.79, 2.12, 53.57], [-4.65, 0.14, 53.05], [-0.09, 4.09, 51.09], [-5.79, 2.11, 49.13], [-4.64, 0.14, 48.59], [-5.78, 2.12, 46.92], [-4.64, 0.14, 46.39], [-0.08, 4.09, 44.48], [-5.78, 2.12, 42.57], [-4.64, 0.14, 42.04], [-5.78, 2.12, 40.37], [-4.64, 0.14, 39.86], [-0.1, 4.14, 37.99], [-5.71, 1.97, 35.94], [-4.64, 0.14, 35.65]], "largest_force_eV_per_A": 0.058}, "notes_on_the_results": {"warnings": ["In the slab of Ho₂O₂Se, the elements' potentials have shifted from the bulk's by amounts that differ by 0.39 eV, and their mean places its edges."]}, "run_times": ["structure search with the learned potential PET-MAD and D3 (120 atoms): 111 s on 16 vCPUs (AMD EPYC).", "r²SCAN+rVV10 potentials and edges of a bulk crystal in our DFT code, 2 runs (5 atoms): 5 to 9 s each on 16 vCPUs (AMD EPYC).", "HSE06 band edges of a bulk crystal in our DFT code (5 atoms): 8 s on 16 vCPUs (AMD EPYC).", "HSE06 band edges of a bulk crystal in our DFT code (5 atoms): 34 s on 16 vCPUs (AMD EPYC).", "r²SCAN+rVV10 relaxation of a slab in our DFT code, 3 runs (60 to 120 atoms): 52 to 721 s each on 16 vCPUs (AMD EPYC, Intel Xeon).", "r²SCAN+rVV10 single point of a slab in our DFT code, 3 runs (60 to 120 atoms): 49 to 364 s each on 16 vCPUs (AMD EPYC, Intel Xeon)."]}